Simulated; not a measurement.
{"film": "amorphous InGaZnO₄ (cooled at 270 K/ps)", "defect": "one H in an oxygen vacancy", "series": "Single H atoms in oxygen vacancies in amorphous InGaZnO₄ (cooled at 270 K/ps), from site to site", "method": "Plane-wave PAW DFT in our DFT code, at the one k-point (¼, ¼, ¼) and at the film's own fixed lattice. r²SCAN found the structures, with the middle of a smooth cutoff at 330 eV in the searches and then at 540 eV. HSE06, DD-PBE0 and HISS are single points at those structures, at 510 eV. DD-PBE0 has 1/ε∞ = 0.279 of exact exchange, by the film's calculated ε∞, and HISS is a double range-separated hybrid. An even number of electrons was relaxed without spin, and then tested for a lower magnetic state in r²SCAN, but in the hybrids only at saddles with a narrow gap. \"HSE06, relaxed\" is no single point, but has each structure converged again in HSE06. At each charge DFT relaxed starting structures about the site, and for a full shell that stayed there a learned potential proposed more. The lowest form at the site was taken, which needn't be the lowest in the cell. Where hops were searched, it then settled, step by step, into any lower minimum that it reaches with its electrons kept, either over less than 0.2 eV or, if that minimum is no hop away, by a way no higher than its lowest hop. Values are for the settled form unless they say otherwise. Only forms with the H on metal were searched, and a hydroxyl beside trapped electrons may lie lower. Further electrons count as the defect's if a metal within 4.2 Å of the H has a good share of them, so their trap may be a new bond beside it. Some starts at −1 moved metals or an O by 1 to 3 Å to make room for one, and how fast such a form arises is unknown. The learned potential followed up only the first round of those starts, and only where that gave a new or lower form. A hop moves an O or H by over 1.5 Å to another site, or changes what an H is bonded to. It keeps any trapped electrons at every minimum and saddle on its way, and in r²SCAN has a barrier back of at least 0.15 eV. Its barrier is r²SCAN's highest saddle over the start, with no zero-point energy or correction for images. Where it has several, those within 0.1 eV of that one were tested too, and some lower ones, as where its prefactor is large. Its rate adds the waiting time over any of them that lengthens the wait by a quarter or more in some method. An untested one may still be the slowest. A rate is along that one way, and counts no time in any minimum but the start. A hop's end may fall further. A single hop may be undone, so these aren't the activation energies of diffusion. Climbing-image nudged elastic bands (NEBs) ran towards the likeliest neighbouring minima. A saddle was sought at each hump, and any that converged was relaxed down both sides, until saddles, or NEBs with no hump, joined the two ends, or a few rounds had run. The lowest hops found are given, with each sort of end in turn. Rates are from harmonic transition-state theory with quantum modes and no thermal expansion, times Skodje and Truhlar's tunnelling factor for a parabolic barrier. A prefactor is one saddle's rate divided by exp(−barrier/kT), so it includes the zero-point energy, which the barrier leaves out. Every method's rate has r²SCAN's prefactor, in which any other mode within 15 cm⁻¹ of zero counts as 15. The modes are the whole cell's, at the lower cutoff. Structures and charges are r²SCAN's. In, Ga and Zn count as bonded to O within 2.65, 2.35 and 2.5 Å, and to H within 2.45, 2.2 and 2.25. A bond to O is broken or made if it passes that by 0.15 Å on both sides. Coordinates are in Å from the O, the vacant site, the H or the middle of two H.", "film's_making": "The film is modelled by 8 cubic, periodic and stoichiometric cells of 168 atoms, with no surface and no hydrogen of their own. A learned potential cooled each from a melt, at 270 K/ps from 1,900 to 700 K, at no pressure. r²SCAN relaxed the cells to zero pressure, though a cube keeps a shear stress of about 1 GPa, and aged them: it put a vacancy (neutral, and +2) or a proton at each O, or a hydride beside each metal atom, relaxed, undid that and relaxed again, and kept any form that was over 0.04 eV lower with no O–O or metal–metal bond. A wider search can still find lower ones. A sputtered or ALD film isn't made so, and its structure may differ.", "known_errors": "At 34 sites r²SCAN's search was repeated with twice the effort and another seed. Of their 50 lowest barriers, 37 stayed within 0.05 eV. The rest moved by a median of 24%, and three several-fold, mostly as the defect began in another form. At the full cutoff and with opposite finite differences, 12 hops' r²SCAN prefactors moved by 0.08 of a decade (root mean square; 20%), but the harmonic approximation itself wasn't tested. Converged again in cells eight times as large, in r²SCAN at the lower cutoff, 61 barriers moved by 0.10 eV (root mean square; 12% of their mean), and most where the defect rearranges the film widely. Nine more had saddles whose filled level lay over r²SCAN's conduction edge or within 0.3 eV of it, and at least four of those ionised. Even with their electrons kept at the defect, the nine fell by 25% on average (17% in HSE06 at those structures), and two by over 75%. At the same structures, 31 r²SCAN barriers differed in VASP by 0.05 eV (root mean square; 6%). Against the RPA at the same structures, 36 barriers of defects with H were on average 12% lower in r²SCAN, and 7 to 8% in HSE06 and DD-PBE0, while HISS's scattered by 12%. For 24 of bare vacancies, the root mean square difference was 5% in HSE06 and DD-PBE0, 10% in r²SCAN and 14% in HISS.", "lab_check": "We found no measured barrier or rate that is known to be this defect's, so these values are unchecked. Models of films' anneals and transistors' drift that were built on like calculations have missed their tests against measurements.", "cell": {"atoms": "In24 Ga24 Zn24 O96", "side_Å": 12.87, "film's_density_g/cm³": 5.75}, "site": "cell 4, site 84 (InGaZn), an O that was chosen at random, apart from its cell's others, but its defect then led to a lower form of the cell, in which it needn't be a typical one", "charges": [{"charge": "+1", "start": {"vacant_O_site_in_the_perfect_film": {"its_metals_(and_how_many_O_each_has)": "Ga at 1.88 Å (5 O), Zn at 1.95 Å (4 O), In at 2.13 Å (5 O)", "Bader_charge_e": -1.29, "electron's_potential_energy_over_the_mean_at_O_eV": 0.69}, "hydrogen_is": "H on metal", "hydrogen": [{"nearest_O_Å": 2.542, "its_metals": "Ga at 1.80 Å (4 O), In at 1.96 Å (4 O)", "Bader_charge_e": -0.47}]}, "search": "36 relaxations at neighbouring places, 19 NEBs and 28 saddles, after pooling with another search in this cell", "ionising": "It can give electrons to the conduction band, as it becomes a hydroxyl. In r²SCAN the lowest such way found has its top 1.37 eV over the start. That is only an upper bound, and has no rate, since the band lies well over its true edge at this k-point.", "hops": [{"hop": "from H on metal to a hydroxyl", "saddles_on_the_way": 1, "H_moves_Å": [2.01], "film's_change": {"furthest_move": "O by 0.66 Å", "move_over_0.5_Å": "1 O", "bonds_broken": "1 Ga–O"}, "saddle": {"its_unstable_mode_moves_most": "H", "hydrogen": [{"nearest_O_Å": 1.37, "next_O_Å": 2.81, "between_those_O_Å": 3.38, "nearest_O's_metals": "Ga at 1.82 Å (4 O), Zn at 1.98 Å (4 O), In at 2.54 Å (7 O)", "its_metals": "Ga at 1.71 Å (3 O)", "Bader_charge_e": 0.05}], "atoms_within_3.5_Å_of_the_moving_H_xyz": "H 0.00 0.00 0.00; O -0.09 -0.41 1.30; Ga -0.66 0.96 -1.25; Zn -1.51 -1.71 0.79; Ga -0.42 0.81 2.60; O -2.19 1.74 -0.24; O 2.02 -1.95 0.40; O 0.26 2.59 -1.33; O -0.69 -2.80 -0.70; In 2.98 -0.67 -0.83; O -1.64 0.45 -2.74; O -2.99 -1.22 -0.53; In 2.00 -1.28 2.46; In -1.89 -1.67 -2.32", "imaginary_wavenumber_cm⁻¹": 1109}, "end": {"hydrogen_is": "a hydroxyl", "hydrogen": [{"nearest_O_Å": 0.994, "next_O_Å": 2.56, "between_those_O_Å": 2.78, "nearest_O's_metals": "Ga at 1.84 Å (4 O), Zn at 2.01 Å (4 O)", "Bader_charge_e": 0.51}], "trapped_electrons": {"of_the_highest_filled_level": "Ga with 3 O has 26% (and gains 0.91 e), In with 4 O has 4% (and gains 0.12 e)", "closest_of_those_metals": "Ga–In at 3.76 Å, against 3.58 in the perfect film"}}, "end_over_the_start_eV": {"r²SCAN": 0.65, "HSE06": 0.66, "DD-PBE0": 0.7, "HISS": 0.79}, "barrier_eV": {"r²SCAN": 1.05, "HSE06": 1.1, "DD-PBE0": 1.12, "HISS": 1.19, "HSE06, relaxed": 1.1}, "barrier's_range_across_methods": {"eV": 0.14, "percent_of_their_mean": 13}, "zero-point_change_eV": -0.03, "rates": {"100 °C": {"prefactor_THz": 210.0, "log10_of_the_rate_per_second": {"r²SCAN": 0.2, "HSE06": -0.5, "DD-PBE0": -0.8, "HISS": -1.8, "HSE06, relaxed": -0.5}, "range_in_decades": 2.0, "H's_rate_over_D's": 2.6}, "250 °C": {"prefactor_THz": 120.0, "log10_of_the_rate_per_second": {"r²SCAN": 4.0, "HSE06": 3.5, "DD-PBE0": 3.3, "HISS": 2.6, "HSE06, relaxed": 3.5}, "range_in_decades": 1.4, "H's_rate_over_D's": 1.9}, "400 °C": {"prefactor_THz": 96.0, "log10_of_the_rate_per_second": {"r²SCAN": 6.2, "HSE06": 5.8, "DD-PBE0": 5.6, "HISS": 5.1, "HSE06, relaxed": 5.7}, "range_in_decades": 1.1, "H's_rate_over_D's": 1.6}}, "notes": ["At the end, relaxing in HSE06 led to another structure, with a move of 1.1 Å, so that has no value."]}, {"hop": "H moves among the metals", "saddles_on_the_way": 4, "at_the_highest": "a rearrangement on the way", "H_moves_Å": [2.96], "film's_change": {"furthest_move": "O by 1.65 Å", "move_over_0.5_Å": "2 O", "bonds_broken": "2 Ga–O", "bonds_made": "2 In–O"}, "saddle": {"its_unstable_mode_moves_most": "Ga", "hydrogen": [{"nearest_O_Å": 2.552, "its_metals": "In at 1.85 Å (4 O), Ga at 1.97 Å (3 O)", "Bader_charge_e": -0.44}], "moving_O's_metals": "Ga at 1.85 Å (4 O), Ga at 1.96 Å (6 O), In at 2.21 Å (5 O)", "atoms_within_3.5_Å_of_the_moving_O_xyz": "O 0.00 0.00 0.00; Ga -0.57 0.53 -1.68; Ga 1.81 -0.53 0.54; In -0.16 1.60 1.52; Ga -0.85 -2.08 0.96; O 1.37 0.38 2.22; O 1.75 -1.91 -0.88; O 0.91 -2.32 1.40; O -1.92 1.73 -1.36; O -0.81 -1.07 -2.61; O -2.14 1.05 1.72; O -2.14 -2.10 -0.25; O 2.97 0.62 -0.40; O 0.00 3.18 0.24; Ga 0.53 -2.27 -2.21; O 0.70 1.19 -2.91; O -1.41 -1.64 2.68", "imaginary_wavenumber_cm⁻¹": 111}, "end": {"hydrogen_is": "H on metal", "hydrogen": [{"nearest_O_Å": 2.592, "its_metals": "Ga at 1.67 Å (3 O), In at 1.88 Å (4 O)", "Bader_charge_e": -0.46}]}, "end_over_the_start_eV": {"r²SCAN": 0.91, "HSE06": 0.96, "DD-PBE0": 0.94, "HISS": 0.87, "HSE06, relaxed": 0.95}, "barrier_eV": {"r²SCAN": 1.06, "HSE06": 1.12, "DD-PBE0": 1.11, "HISS": 1.1, "HSE06, relaxed": 1.11}, "barrier's_range_across_methods": {"eV": 0.05, "percent_of_their_mean": 5}, "zero-point_change_eV": 0.01, "rates": {"100 °C": {"prefactor_THz": 1.2, "log10_of_the_rate_per_second": {"r²SCAN": -2.3, "HSE06": -3.0, "DD-PBE0": -3.0, "HISS": -2.8, "HSE06, relaxed": -3.0}, "range_in_decades": 0.7, "H's_rate_over_D's": 1.0}, "250 °C": {"prefactor_THz": 1.3, "log10_of_the_rate_per_second": {"r²SCAN": 1.9, "HSE06": 1.4, "DD-PBE0": 1.4, "HISS": 1.5, "HSE06, relaxed": 1.4}, "range_in_decades": 0.5, "H's_rate_over_D's": 1.0}, "400 °C": {"prefactor_THz": 1.3, "log10_of_the_rate_per_second": {"r²SCAN": 4.2, "HSE06": 3.8, "DD-PBE0": 3.8, "HISS": 3.9, "HSE06, relaxed": 3.8}, "range_in_decades": 0.4, "H's_rate_over_D's": 1.0}}}, {"hop": "H moves among the metals", "saddles_on_the_way": 1, "H_moves_Å": [4.26], "film's_change": {"furthest_move": "O by 0.68 Å", "move_over_0.5_Å": "1 O", "bonds_broken": "2 In–O"}, "saddle": {"its_unstable_mode_moves_most": "H", "hydrogen": [{"nearest_O_Å": 2.368, "its_metals": "Zn at 1.63 Å (3 O), Ga at 2.11 Å (4 O)", "Bader_charge_e": -0.4}], "atoms_within_3.5_Å_of_the_moving_H_xyz": "H 0.00 0.00 0.00; Zn 0.93 -1.35 0.05; Ga -0.65 1.52 -1.31; O 0.94 2.10 -0.57; O -1.78 -0.26 1.60; O 1.90 -0.75 -1.58; O -2.15 0.30 -1.40; O -0.55 -2.70 0.05; Zn 2.54 1.15 -1.15; Ga 1.07 2.65 1.24; Ga -3.13 0.27 0.27; In -1.85 -2.11 -1.58; Ga -0.99 0.42 3.10; O 0.22 1.80 2.74; O 2.71 -1.60 1.10; O -0.59 1.15 -3.23", "imaginary_wavenumber_cm⁻¹": 196}, "end": {"hydrogen_is": "H on metal", "hydrogen": [{"nearest_O_Å": 2.355, "its_metals": "In at 1.92 Å (5 O), In at 2.14 Å (5 O), Ga at 2.19 Å (4 O)", "Bader_charge_e": -0.48}]}, "end_over_the_start_eV": {"r²SCAN": 0.97, "HSE06": 0.89, "DD-PBE0": 0.88, "HISS": 0.86, "HSE06, relaxed": 0.89}, "barrier_eV": {"r²SCAN": 1.4, "HSE06": 1.39, "DD-PBE0": 1.39, "HISS": 1.42, "HSE06, relaxed": 1.39}, "barrier's_range_across_methods": {"eV": 0.03, "percent_of_their_mean": 2}, "zero-point_change_eV": -0.01, "rates": {"100 °C": {"prefactor_THz": 7.7, "log10_of_the_rate_per_second": {"r²SCAN": -6.1, "HSE06": -5.9, "DD-PBE0": -5.9, "HISS": -6.3, "HSE06, relaxed": -5.9}, "range_in_decades": 0.4, "H's_rate_over_D's": 1.2}, "250 °C": {"prefactor_THz": 8.2, "log10_of_the_rate_per_second": {"r²SCAN": -0.6, "HSE06": -0.5, "DD-PBE0": -0.5, "HISS": -0.7, "HSE06, relaxed": -0.5}, "range_in_decades": 0.3, "H's_rate_over_D's": 1.1}, "400 °C": {"prefactor_THz": 8.5, "log10_of_the_rate_per_second": {"r²SCAN": 2.4, "HSE06": 2.5, "DD-PBE0": 2.5, "HISS": 2.3, "HSE06, relaxed": 2.5}, "range_in_decades": 0.2, "H's_rate_over_D's": 1.1}}}]}], "note_on_the_runs": "A run of rough relaxations has up to four, with the time of all and the steps of the longest.", "run_times": ["rough r²SCAN relaxations of a search, in our DFT code, 71 runs (168 atoms): 319 to 681 s each on 8 vCPUs (AMD EPYC, Intel Xeon).", "rough r²SCAN bands, with their saddles and descents, in our DFT code, 81 runs (168 atoms): 106 to 2,634 s each on 8 vCPUs (AMD EPYC, Intel Xeon).", "a rough r²SCAN saddle and its descents, in our DFT code, 4 runs (168 atoms): 400 to 774 s each on 4 vCPUs (Intel Xeon).", "r²SCAN saddle search and single point, in our DFT code, 4 runs (168 atoms): 254 to 340 s each on 8 vCPUs (AMD EPYC, Intel Xeon).", "single points in HSE06, DD-PBE0, HISS, with the search for lower states, in our DFT code, 4 runs (168 atoms): 39 to 104 s each on one H200.", "HSE06 saddle search and single point, in our DFT code, 2 runs (168 atoms): 26 to 35 s each on one H200.", "r²SCAN relaxation and single point, in our DFT code, 3 runs (168 atoms): 166 to 245 s each on 8 vCPUs (AMD EPYC, Intel Xeon).", "HSE06 relaxation and single point, in our DFT code, 2 runs (168 atoms): 29 to 30 s each on one H200.", "the whole cell's rough r²SCAN force constants, by finite differences, in our DFT code, 3 runs (168 atoms): 194 to 202 s each on one H200.", "single points in HSE06, DD-PBE0, HISS, with the search for lower states, in our DFT code, 2 runs (168 atoms): 38 to 45 s each on one H100.", "HSE06 saddle search and single point, in our DFT code (168 atoms): 38 s on one H100.", "HSE06 relaxation and single point, in our DFT code (168 atoms): 23 s on one H100.", "the whole cell's rough r²SCAN force constants, by finite differences, in our DFT code (168 atoms): 202 s on one H100."]}